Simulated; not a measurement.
{"series": "The ideal strength of LiNbO3-type crystals in compression along [2 -1 -1 0]", "what_changes": "the crystal", "about": "These values are gathered from the members' own records, and the series may have further members that aren't given here. A pair of members is compared in the methods that have both. The methods disagree on it if two put it in opposite orders, each by more than any stated margin, and it's otherwise too close to tell if one is within that margin. Signs are counted likewise. A percentage is null where the mean size is within the margin. Agreement between methods doesn't show that they're right.", "quantities": [{"quantity": "the peak stress, in GPa", "methods_and_checks": ["The ideal strength is the first peak of the true stress against the engineering strain, along a path that keeps the cell's periodicity and the symmetry that the load leaves. It is an upper bound for a crystal with no defects, and real ones usually fail far below it. Each functional followed its own path in VASP 6.6.1 (a patched build), but any value of HSE06's is an estimate from a single point. Values of this sort haven't been checked against measurements."], "members": [{"member": "LiNbO3-type LiNbO3", "r2SCAN": 21.2, "PBEsol": 19.9, "RPBE": 13.0, "HSE06": 21.5}, {"member": "LiNbO3-type LiTaO3", "r2SCAN": 26.3, "PBEsol": 24.1, "RPBE": 19.3, "HSE06": 26.5}], "agreement": {"margin": 0.2, "all methods": {"on_each_member's_sign": {"agree": 2, "disagree": 0}, "on_each_pair's_order": {"agree": 1, "disagree": 0}}, "PBEsol against r2SCAN": {"on_each_member's_sign": {"agree": 2, "disagree": 0}, "on_each_pair's_order": {"agree": 1, "disagree": 0}, "mean_difference": -1.75, "mean_absolute_difference_as_percent_of_the_mean_size": 7.4, "mean_absolute_difference_in_changes_between_members_as_percent_of_their_mean_size": 17.6}, "RPBE against r2SCAN": {"on_each_member's_sign": {"agree": 2, "disagree": 0}, "on_each_pair's_order": {"agree": 1, "disagree": 0}, "mean_difference": -7.6, "mean_absolute_difference_as_percent_of_the_mean_size": 32.0, "mean_absolute_difference_in_changes_between_members_as_percent_of_their_mean_size": 23.5}, "HSE06 against r2SCAN": {"on_each_member's_sign": {"agree": 2, "disagree": 0}, "on_each_pair's_order": {"agree": 1, "disagree": 0}, "mean_difference": 0.25, "mean_absolute_difference_as_percent_of_the_mean_size": 1.1, "mean_absolute_difference_in_changes_between_members_as_percent_of_their_mean_size": 2.0}}}, {"quantity": "the strain at the peak, in per cent", "methods_and_checks": ["The ideal strength is the first peak of the true stress against the engineering strain, along a path that keeps the cell's periodicity and the symmetry that the load leaves. It is an upper bound for a crystal with no defects, and real ones usually fail far below it. Each functional followed its own path in VASP 6.6.1 (a patched build), but any value of HSE06's is an estimate from a single point. Values of this sort haven't been checked against measurements."], "members": [{"member": "LiNbO3-type LiNbO3", "r2SCAN": 14.0, "PBEsol": 14.0, "RPBE": 10.4}, {"member": "LiNbO3-type LiTaO3", "r2SCAN": 15.4, "PBEsol": 16.0, "RPBE": 12.0}], "agreement": {"margin": 2.0, "all methods": {"on_each_member's_sign": {"agree": 2, "disagree": 0}, "on_each_pair's_order": {"agree": 0, "disagree": 0, "too_close_to_tell": 1}}, "PBEsol against r2SCAN": {"on_each_member's_sign": {"agree": 2, "disagree": 0}, "on_each_pair's_order": {"agree": 0, "disagree": 0, "too_close_to_tell": 1}, "mean_difference": 0.3, "mean_absolute_difference_as_percent_of_the_mean_size": 2.0, "mean_absolute_difference_in_changes_between_members_as_percent_of_their_mean_size": null}, "RPBE against r2SCAN": {"on_each_member's_sign": {"agree": 2, "disagree": 0}, "on_each_pair's_order": {"agree": 0, "disagree": 0, "too_close_to_tell": 1}, "mean_difference": -3.5, "mean_absolute_difference_as_percent_of_the_mean_size": 23.8, "mean_absolute_difference_in_changes_between_members_as_percent_of_their_mean_size": null}}}]}